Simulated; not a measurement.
{"series": "Wet etching by H₃O⁺ (hydrolysis), with 3 further water molecules: Si–N(SiH₃)₂, with NH₂ or OH on the centre", "what_changes": "the number of OH groups on the centre", "about": "These values are gathered from the members' own records, and the series may have further members that aren't given here. A pair of members is compared in the methods that have both. The methods disagree on it if two put it in opposite orders, each by more than any stated margin, and it's otherwise too close to tell if one is within that margin. Signs are counted likewise. A percentage is null where the mean size is within the margin. Agreement between methods doesn't show that they're right.", "quantities": [{"quantity": "the free-energy barrier at 25 °C, in kJ/mol, as the largest rise from the separate reactants, their complex or an intermediate", "methods_and_checks": ["Each cluster is a free molecule, whose name gives the bond that breaks after a dash, or as atoms 1 and 2 of its SMILES, and one step's rate isn't a film's etch rate. The functionals' values are def2-TZVPD single points by PySCF 2.15.1, in SMD water unless another continuum is named, on B3LYP-D4's structures, which a learned potential proposed, and with B3LYP-D4's vibrations. Any CCSD(T) is Psi4 1.11's DLPNO, with MP2's correction to the basis limit and ωB97M-V's solvation. The separate reactants are the cluster alone, and the etchant with its waters, each at 1 mol/L but for water, which is pure. Every method's barrier is along the path whose top is the lowest found by ωB97M-V, though it may start from a minimum beside that path, and every method's highest free energy is on that same path, which needn't be the lowest by the other methods. These calculations missed their check against measurements. ωB97M-V's barriers are 13 kJ/mol (17%) off on average for molecules in water, and order 49 of 53 clearly different pairs rightly, but its differences are about as far off as the measured ones are large. Against films' etch rates it's 27 kJ/mol (30%) off for Si, Ge and their compounds, and 44 (54%) too low for metals' oxides. It orders only 24 of 35 clear pairs of films rightly, and wrongly makes nitride faster than silica in dilute HF, and Ge slower than Si in H₂O₂.", "Water's own path also runs in such a bath, so a barrier above water's doesn't mean that this etchant slows the step."]}, {"quantity": "the path's highest free energy above the separate reactants at 25 °C, in kJ/mol", "methods_and_checks": ["Each cluster is a free molecule, whose name gives the bond that breaks after a dash, or as atoms 1 and 2 of its SMILES, and one step's rate isn't a film's etch rate. The functionals' values are def2-TZVPD single points by PySCF 2.15.1, in SMD water unless another continuum is named, on B3LYP-D4's structures, which a learned potential proposed, and with B3LYP-D4's vibrations. Any CCSD(T) is Psi4 1.11's DLPNO, with MP2's correction to the basis limit and ωB97M-V's solvation. The separate reactants are the cluster alone, and the etchant with its waters, each at 1 mol/L but for water, which is pure. Every method's barrier is along the path whose top is the lowest found by ωB97M-V, though it may start from a minimum beside that path, and every method's highest free energy is on that same path, which needn't be the lowest by the other methods. These calculations missed their check against measurements. ωB97M-V's barriers are 13 kJ/mol (17%) off on average for molecules in water, and order 49 of 53 clearly different pairs rightly, but its differences are about as far off as the measured ones are large. Against films' etch rates it's 27 kJ/mol (30%) off for Si, Ge and their compounds, and 44 (54%) too low for metals' oxides. It orders only 24 of 35 clear pairs of films rightly, and wrongly makes nitride faster than silica in dilute HF, and Ge slower than Si in H₂O₂.", "Water's own path also runs in such a bath, so a barrier above water's doesn't mean that this etchant slows the step."], "members": [{"member": "Si(NH₂)₃–N(SiH₃)₂", "ωB97M-V": 8.0, "PBE0-D3(BJ)": -3.9, "r²SCAN-D4": -3.6, "LC-ωPBE-D3(BJ)": -0.2, "CCSD(T)": 14.3, "ωB97M-V in C-PCM": 7.8}, {"member": "Si(NH₂)₂(OH)–N(SiH₃)₂", "ωB97M-V": 15.8, "PBE0-D3(BJ)": 5.4, "r²SCAN-D4": 4.9, "LC-ωPBE-D3(BJ)": 9.9, "CCSD(T)": 21.2, "ωB97M-V in C-PCM": 19.2}, {"member": "Si(NH₂)(OH)₂–N(SiH₃)₂", "ωB97M-V": 30.3, "PBE0-D3(BJ)": 24.3, "r²SCAN-D4": 16.5, "LC-ωPBE-D3(BJ)": 26.7, "ωB97M-V in C-PCM": 29.3}, {"member": "Si(OH)₃–N(SiH₃)₂", "ωB97M-V": 67.5, "PBE0-D3(BJ)": 74.0, "r²SCAN-D4": 71.9, "LC-ωPBE-D3(BJ)": 74.6, "CCSD(T)": 71.6, "ωB97M-V in C-PCM": 56.0}], "agreement": {"margin": 4.0, "all methods": {"on_each_member's_sign": {"agree": 3, "disagree": 0, "too_close_to_tell": 1}, "on_each_pair's_order": {"agree": 6, "disagree": 0}}, "PBE0-D3(BJ) against ωB97M-V": {"on_each_member's_sign": {"agree": 3, "disagree": 0, "too_close_to_tell": 1}, "on_each_pair's_order": {"agree": 6, "disagree": 0}, "mean_difference": -5.45, "mean_absolute_difference_as_percent_of_the_mean_size": 28.6, "mean_absolute_difference_in_changes_between_members_as_percent_of_their_mean_size": 30.9}, "r²SCAN-D4 against ωB97M-V": {"on_each_member's_sign": {"agree": 3, "disagree": 0, "too_close_to_tell": 1}, "on_each_pair's_order": {"agree": 6, "disagree": 0}, "mean_difference": -7.97, "mean_absolute_difference_as_percent_of_the_mean_size": 33.5, "mean_absolute_difference_in_changes_between_members_as_percent_of_their_mean_size": 28.7}, "LC-ωPBE-D3(BJ) against ωB97M-V": {"on_each_member's_sign": {"agree": 3, "disagree": 0, "too_close_to_tell": 1}, "on_each_pair's_order": {"agree": 6, "disagree": 0}, "mean_difference": -2.65, "mean_absolute_difference_as_percent_of_the_mean_size": 20.4, "mean_absolute_difference_in_changes_between_members_as_percent_of_their_mean_size": 25.0}, "ωB97M-V in C-PCM against ωB97M-V": {"on_each_member's_sign": {"agree": 4, "disagree": 0}, "on_each_pair's_order": {"agree": 6, "disagree": 0}, "mean_difference": -2.33, "mean_absolute_difference_as_percent_of_the_mean_size": 13.2, "mean_absolute_difference_in_changes_between_members_as_percent_of_their_mean_size": 23.6}, "CCSD(T) against ωB97M-V": {"on_each_member's_sign": {"agree": 3, "disagree": 0}, "on_each_pair's_order": {"agree": 3, "disagree": 0}, "mean_difference": 5.27, "mean_absolute_difference_as_percent_of_the_mean_size": 17.3, "mean_absolute_difference_in_changes_between_members_as_percent_of_their_mean_size": 3.7}}}]}